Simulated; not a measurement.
{"series": "Ordered monolayers: R = 1H,1H,2H,2H-perfluorohexyl; bare Ag(111); 3.47 molecules per nm²", "what_changes": "the head", "about": "These values are gathered from the members' own records, and the series may have further members that aren't given here. A pair of members is compared in the methods that have both. The methods disagree on it if two put it in opposite orders, each by more than any stated margin, and it's otherwise too close to tell if one is within that margin. Signs are counted likewise. A percentage is null where the mean size is within the margin. Agreement between methods doesn't show that they're right.", "quantities": [{"quantity": "the energy of the equation, per molecule, in eV", "methods_and_checks": ["Plane-wave PAW DFT in VASP 6.6.1, at 0 K with no vibrations. rev-vdW-DF2 relaxed the structures, and r²SCAN+rVV10, optB88-vdW and BEEF-vdW are single points on those. These calculations missed our marks against measured monolayers, as their changes of work function are off by 69 to 87%, mostly too negative, and their energies are unchecked. A second, harder search of 55 random layers found a packing over 0.1 eV lower for 3 of them, by up to 0.3 eV (16%). It moved their changes of work function, which depend strongly on the packing, by about 0.14 eV (12%) on average, and by up to 1.6 eV."], "members": [{"member": "R–COOH → RCOO* + ½ H₂", "rev-vdW-DF2": -0.65, "r²SCAN+rVV10": -0.98, "optB88-vdW": -1.05, "BEEF-vdW": -0.59}, {"member": "R–PO(OH)₂ → RPO₃H* + ½ H₂", "rev-vdW-DF2": -1.45, "r²SCAN+rVV10": -1.85, "optB88-vdW": -1.86, "BEEF-vdW": -1.19}, {"member": "R–SH → RS* + ½ H₂", "rev-vdW-DF2": -1.12, "r²SCAN+rVV10": -1.38, "optB88-vdW": -1.42, "BEEF-vdW": -0.88}], "agreement": {"margin": 0.1, "all methods": {"on_each_member's_sign": {"agree": 3, "disagree": 0}, "on_each_pair's_order": {"agree": 3, "disagree": 0}}, "r²SCAN+rVV10 against rev-vdW-DF2": {"on_each_member's_sign": {"agree": 3, "disagree": 0}, "on_each_pair's_order": {"agree": 3, "disagree": 0}, "mean_difference": -0.33, "mean_absolute_difference_as_percent_of_the_mean_size": 30.7, "mean_absolute_difference_in_changes_between_members_as_percent_of_their_mean_size": 17.5}, "optB88-vdW against rev-vdW-DF2": {"on_each_member's_sign": {"agree": 3, "disagree": 0}, "on_each_pair's_order": {"agree": 3, "disagree": 0}, "mean_difference": -0.37, "mean_absolute_difference_as_percent_of_the_mean_size": 34.5, "mean_absolute_difference_in_changes_between_members_as_percent_of_their_mean_size": 13.8}, "BEEF-vdW against rev-vdW-DF2": {"on_each_member's_sign": {"agree": 3, "disagree": 0}, "on_each_pair's_order": {"agree": 3, "disagree": 0}, "mean_difference": 0.187, "mean_absolute_difference_as_percent_of_the_mean_size": 17.4, "mean_absolute_difference_in_changes_between_members_as_percent_of_their_mean_size": 25.0}}}, {"quantity": "the change of work function, in eV", "methods_and_checks": ["Plane-wave PAW DFT in VASP 6.6.1, at 0 K with no vibrations. rev-vdW-DF2 relaxed the structures, and r²SCAN+rVV10, optB88-vdW and BEEF-vdW are single points on those. These calculations missed our marks against measured monolayers, as their changes of work function are off by 69 to 87%, mostly too negative, and their energies are unchecked. A second, harder search of 55 random layers found a packing over 0.1 eV lower for 3 of them, by up to 0.3 eV (16%). It moved their changes of work function, which depend strongly on the packing, by about 0.14 eV (12%) on average, and by up to 1.6 eV."], "members": [{"member": "R–COOH → RCOO* + ½ H₂", "rev-vdW-DF2": 1.4, "r²SCAN+rVV10": 1.47, "optB88-vdW": 1.45, "BEEF-vdW": 1.62}, {"member": "R–PO(OH)₂ → RPO₃H* + ½ H₂", "rev-vdW-DF2": 1.17, "r²SCAN+rVV10": 1.24, "optB88-vdW": 1.22, "BEEF-vdW": 1.41}, {"member": "R–SH → RS* + ½ H₂", "rev-vdW-DF2": 0.96, "r²SCAN+rVV10": 1.05, "optB88-vdW": 0.97, "BEEF-vdW": 1.18}], "agreement": {"margin": 0.3, "all methods": {"on_each_member's_sign": {"agree": 3, "disagree": 0}, "on_each_pair's_order": {"agree": 1, "disagree": 0, "too_close_to_tell": 2}}, "r²SCAN+rVV10 against rev-vdW-DF2": {"on_each_member's_sign": {"agree": 3, "disagree": 0}, "on_each_pair's_order": {"agree": 1, "disagree": 0, "too_close_to_tell": 2}, "mean_difference": 0.0767, "mean_absolute_difference_as_percent_of_the_mean_size": 6.5, "mean_absolute_difference_in_changes_between_members_as_percent_of_their_mean_size": null}, "optB88-vdW against rev-vdW-DF2": {"on_each_member's_sign": {"agree": 3, "disagree": 0}, "on_each_pair's_order": {"agree": 1, "disagree": 0, "too_close_to_tell": 2}, "mean_difference": 0.0367, "mean_absolute_difference_as_percent_of_the_mean_size": 3.1, "mean_absolute_difference_in_changes_between_members_as_percent_of_their_mean_size": null}, "BEEF-vdW against rev-vdW-DF2": {"on_each_member's_sign": {"agree": 3, "disagree": 0}, "on_each_pair's_order": {"agree": 1, "disagree": 0, "too_close_to_tell": 2}, "mean_difference": 0.227, "mean_absolute_difference_as_percent_of_the_mean_size": 19.3, "mean_absolute_difference_in_changes_between_members_as_percent_of_their_mean_size": null}}}]}